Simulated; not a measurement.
{"formula": "LaNi2Al10", "space_group": "Cmcm", "property": "Bader charges", "method": {"name": "r²SCAN, with Bader's analysis of the density", "program": "our DFT code", "known_error": "In our tests on over 100 crystals, our DFT code's and VASP's mean charges of an element differed by 0.01 e in the median, and by about 0.3 e at most, in perchlorates, where our DFT code's match a calculation with all the electrons."}, "notes": ["Sites are numbered by element in the order of the structure's list, and are given only where an element's atoms differ by 0.05 e or more.", "A Bader charge is not an oxidation state: in a salt it's usually smaller, and in an alloy it also counts how the atoms share the space.", "Our own script averages the atoms' charges, and gives any maximum of the density on a bond between two like atoms of a non-metal or metalloid to those atoms.", "Electrons between the atoms, as in an electride, count as an atom's unless the density has a maximum there."], "values": {"mean_charges_e": {"La": 1.18, "Ni": -2.11, "Al": 0.3}, "charges_of_unlike_sites_e": {"Al1": 0.42, "Al2": 0.24, "Al3": 0.29, "Al4": 0.24, "Al5": 0.33}, "mean_basin_volumes_Å3": {"La": 21.3, "Ni": 21.0, "Al": 14.5}}, "structure": {"cell": {"a": 8.959, "b": 10.222, "c": 9.094}, "sites": [["La", "4c", 0, 0.1197, 0.25], ["Ni", "8d", 0.25, 0.25, 0], ["Al", "8e", 0.226, 0, 0], ["Al", "8f", 0, 0.1648, 0.6004], ["Al", "8f", 0, 0.3823, 0.0585], ["Al", "8g", 0.1458, 0.6216, 0.25], ["Al", "8g", 0.2357, 0.3641, 0.25]], "relaxed_in": "r²SCAN", "starting_structure": "a guess, made by putting other elements into a known structure and scaling its cell"}, "ground_state": {"method": "r²SCAN", "program": "our DFT code", "energy_above_hull_meV_per_atom": 48, "magnetic_order": "none"}, "run_times": {"this_property": ["Our DFT code, r²SCAN single point with Bader charges (26 atoms, 240 k-points): 49 s on 16 vCPUs (AMD EPYC)."]}}